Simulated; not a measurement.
{"film": "amorphous InGaZnO₄ (cooled at 270 K/ps)", "defect": "one added F", "series": "Added F atoms in amorphous InGaZnO₄ (cooled at 270 K/ps), from site to site", "method": "Plane-wave PAW DFT in our DFT code, at the one k-point (¼, ¼, ¼) and at the film's own fixed lattice. r²SCAN found the structures, with the middle of a smooth cutoff at 330 eV in the searches and then at 540 eV. HSE06, DD-PBE0 and HISS are single points at those structures, at 510 eV. DD-PBE0 has 1/ε∞ = 0.279 of exact exchange, by the film's calculated ε∞, and HISS is a double range-separated hybrid. An even number of electrons was relaxed without spin, and then tested for a lower magnetic state in r²SCAN, but not in the hybrids. \"HSE06, relaxed\" is no single point, but has each structure converged again in HSE06. At each charge DFT relaxed starting structures about the site. Where a first round of those gave a form of the wanted sort, with an even number of electrons, a learned potential proposed more. The lowest form of that sort was taken, which needn't be the lowest in the cell. Where hops were searched, it then settled, step by step, into any lower minimum that it reaches with its charge kept, either over less than 0.2 eV or, if that minimum is no hop away, by a way no higher than its lowest hop. The film wasn't annealed about it. Only the ion F⁻ was searched, between the film's atoms or in the place of an O that it pushes out. The first starts lay within about 3.5 Å of the chosen O, and were followed wherever they relaxed to. A hop moves the defect by over 1.5 Å, or changes which anions are bonded to each other. It keeps its charge all the way, and in r²SCAN has a barrier back of at least 0.15 eV. Ways on which the charge leaves for a band weren't aimed at, and don't count. A move of under 2.5 Å counts only if the ion both loses a metal and gains one. Changing places with an O was hardly searched. A hop may only cross the void that it's in, and leaving that can take several times as much, so the lowest doesn't show how mobile it is. A hop's barrier is r²SCAN's highest saddle over the start, with no zero-point energy or correction for images. Where it has several, those within 0.1 eV of that one were tested too, and some lower ones, as where its prefactor is large. Its rate adds the waiting time over any of them that lengthens the wait by a quarter or more in some method. An untested one may still be the slowest. A rate is along that one way, and counts no time in any minimum but the start. A hop's end may fall further. A single hop may be undone, so these aren't the activation energies of diffusion. Climbing-image nudged elastic bands (NEBs) ran towards the likeliest neighbouring minima. A saddle was sought at each hump, and any that converged was relaxed down both sides, until saddles, or NEBs with no hump, joined the two ends, or a few rounds had run. The lowest hops found are given, with each sort of end in turn. Rates are from harmonic transition-state theory with quantum modes and no thermal expansion, times Skodje and Truhlar's tunnelling factor for a parabolic barrier. A prefactor is one saddle's rate divided by exp(−barrier/kT), so it includes the zero-point energy, which the barrier leaves out. Every method's rate has r²SCAN's prefactor, in which any other mode within 15 cm⁻¹ of zero counts as 15. The modes are the whole cell's, at the lower cutoff. Structures and charges are r²SCAN's. A way that was still unjoined after a few rounds of NEBs was dropped, unless those put it under every joined hop, in which case more were run. In, Ga and Zn count as bonded to O, F or N within 2.65, 2.35 and 2.5 Å, and to Cl within 0.35 more. Two anions are bonded within 2.1 Å, or 2.3 with Cl. A metal's count of O leaves out an added O₂. Its bond to O is broken or made if it passes that length by 0.15 Å on both sides.", "film's_making": "The film is modelled by 8 cubic, periodic and stoichiometric cells of 168 atoms, with no surface and no hydrogen of their own. A learned potential cooled each from a melt, at 270 K/ps from 1,900 to 700 K, at no pressure. r²SCAN relaxed the cells to zero pressure, though a cube keeps a shear stress of about 1 GPa, and aged them: it put a vacancy (neutral, and +2) or a proton at each O, or a hydride beside each metal atom, relaxed, undid that and relaxed again, and kept any form that was over 0.04 eV lower with no O–O or metal–metal bond. A wider search can still find lower ones. A sputtered or ALD film isn't made so, and its structure may differ.", "known_errors": "At 14 sites of seven such defects in two compositions, r²SCAN's search was repeated with about twice the starts and paths. Two, of F and Cl in an O's place, found lower starts and hadn't ended. Of the others' 14 lowest barriers, eight stayed within 0.05 eV, and six fell, by 3 to 23%, so a lower hop is often missed. Converged again in cells four times as large, in r²SCAN at the lower cutoff, 13 barriers moved by 0.06 eV (root mean square; 4% of their mean), and one of them by about 20%. Another, which moves 26 atoms, didn't converge there. At the same structures, 94 r²SCAN barriers, none of them O₂'s, differed in VASP by 0.05 eV (root mean square; 4% of their mean), and the oxide ion's by 9%. Against the RPA at the same structures, 131 barriers of F, Cl, N₂ and the oxide ion differed by 8% in r²SCAN, 4% in HSE06, 5% in DD-PBE0 and 14% in HISS (root mean squares, over their mean of 1.3 eV). These defects' prefactors weren't tested, and nor was the harmonic approximation.", "lab_check": "We know of no measured barrier or rate that is surely this defect's, so these values are unchecked.", "cell": {"atoms": "In24 Ga24 Zn24 O96", "side_Å": 13.01, "film's_density_g/cm³": 5.75}, "site": "cell 3, site 101, an O that was chosen at random, apart from its cell's others", "charges": [{"charge": "−1", "start": {"it_is": "a fluoride ion", "its_anions": [{"atom": "F", "its_metals_(and_how_many_O_each_has)": "Ga at 1.97 Å (4 O), Ga at 2.03 Å (4 O)", "Bader_charge_e": -0.81}]}, "search": "21 relaxations at neighbouring places, 22 NEBs and 21 saddles, some of which may be the same", "hops": [{"hop": "F moves to another place", "its_move_Å": 2.18, "its_metals": {"kept": "none", "lost": "Ga2", "gained": "In2"}, "saddles_on_the_way": 1, "film's_change": {"furthest_move": "F by 2.18 Å", "move_over_0.5_Å": "1 F, 2 In and 3 O", "bonds_broken": "1 In–O, 2 Ga–O and 1 Zn–O"}, "saddle": {"its_unstable_mode_moves_most": "F", "its_anions": [{"atom": "F", "its_metals_(and_how_many_O_each_has)": "In at 2.15 Å (4 O)", "Bader_charge_e": -0.82}], "atoms_within_3.5_Å_of_the_moving_F_xyz": "F 0.00 0.00 0.00; In 2.12 -0.06 0.32; O -2.53 0.26 -0.12; Ga -1.90 1.36 1.23; O 2.09 1.59 -0.92; O 1.66 -1.80 1.33; Ga -2.35 -1.56 0.28; In -1.76 1.03 -2.01; O -0.61 2.62 0.98; O -1.36 -2.35 1.59; Ga 0.22 -2.02 2.40; O -1.85 -2.28 -1.28; O 2.14 0.99 2.20; In 0.75 3.14 -0.67; O -0.32 2.45 -2.40", "imaginary_wavenumber_cm⁻¹": 86}, "end": {"it_is": "a fluoride ion", "its_anions": [{"atom": "F", "its_metals_(and_how_many_O_each_has)": "In at 2.22 Å (4 O), In at 2.23 Å (5 O)", "Bader_charge_e": -0.8}]}, "end_over_the_start_eV": {"r²SCAN": 0.53, "HSE06": 0.5, "DD-PBE0": 0.51, "HISS": 0.46, "HSE06, relaxed": 0.5}, "barrier_eV": {"r²SCAN": 0.7, "HSE06": 0.69, "DD-PBE0": 0.7, "HISS": 0.67, "HSE06, relaxed": 0.68}, "barrier's_range_across_methods": {"eV": 0.03, "percent_of_their_mean": 5}, "zero-point_change_eV": -0.02, "rates": {"100 °C": {"prefactor_THz": 18.0, "log10_of_the_rate_per_second": {"r²SCAN": 3.7, "HSE06": 4.0, "DD-PBE0": 3.8, "HISS": 4.2, "HSE06, relaxed": 4.0}, "range_in_decades": 0.4}, "250 °C": {"prefactor_THz": 18.0, "log10_of_the_rate_per_second": {"r²SCAN": 6.5, "HSE06": 6.6, "DD-PBE0": 6.5, "HISS": 6.8, "HSE06, relaxed": 6.7}, "range_in_decades": 0.3}, "400 °C": {"prefactor_THz": 18.0, "log10_of_the_rate_per_second": {"r²SCAN": 8.0, "HSE06": 8.1, "DD-PBE0": 8.0, "HISS": 8.2, "HSE06, relaxed": 8.1}, "range_in_decades": 0.2}}}, {"hop": "F moves to another place", "its_move_Å": 4.15, "its_metals": {"kept": "none", "lost": "Ga2", "gained": "In2"}, "saddles_on_the_way": 1, "film's_change": {"furthest_move": "F by 4.15 Å", "move_over_0.5_Å": "1 F and 1 O"}, "saddle": {"its_unstable_mode_moves_most": "F", "its_anions": [{"atom": "F", "its_metals_(and_how_many_O_each_has)": "Ga at 1.83 Å (3 O)", "Bader_charge_e": -0.8}], "atoms_within_3.5_Å_of_the_moving_F_xyz": "F 0.00 0.00 0.00; Ga -1.66 0.00 0.77; O -2.44 -1.13 -0.37; O 1.48 -0.10 2.48; O -2.30 1.72 0.65; In -1.03 -2.58 -1.01; O -1.56 -0.70 2.45; In 2.30 1.58 1.52; O 1.52 2.86 0.09; O -1.71 1.12 -2.74; Ga -0.02 -0.52 3.42; O 0.85 -3.37 -0.37", "imaginary_wavenumber_cm⁻¹": 70}, "end": {"it_is": "a fluoride ion", "its_anions": [{"atom": "F", "its_metals_(and_how_many_O_each_has)": "In at 2.13 Å (5 O), In at 2.20 Å (5 O)", "Bader_charge_e": -0.78}]}, "end_over_the_start_eV": {"r²SCAN": 0.26, "HSE06": 0.21, "DD-PBE0": 0.21, "HISS": 0.18, "HSE06, relaxed": 0.21}, "barrier_eV": {"r²SCAN": 1.14, "HSE06": 1.01, "DD-PBE0": 1.03, "HISS": 1.06, "HSE06, relaxed": 1.01}, "barrier's_range_across_methods": {"eV": 0.13, "percent_of_their_mean": 13}, "zero-point_change_eV": 0.0, "rates": {"100 °C": {"prefactor_THz": 18.0, "log10_of_the_rate_per_second": {"r²SCAN": -2.1, "HSE06": -0.3, "DD-PBE0": -0.6, "HISS": -1.1, "HSE06, relaxed": -0.3}, "range_in_decades": 1.8}, "250 °C": {"prefactor_THz": 21.0, "log10_of_the_rate_per_second": {"r²SCAN": 2.3, "HSE06": 3.6, "DD-PBE0": 3.4, "HISS": 3.1, "HSE06, relaxed": 3.6}, "range_in_decades": 1.3}, "400 °C": {"prefactor_THz": 22.0, "log10_of_the_rate_per_second": {"r²SCAN": 4.8, "HSE06": 5.8, "DD-PBE0": 5.6, "HISS": 5.4, "HSE06, relaxed": 5.8}, "range_in_decades": 1.0}}}], "barriers_of_the_other_hops_that_were_found,_in_r²SCAN_at_the_lower_cutoff_eV": [1.7, 2.58]}], "note_on_the_runs": "A run of rough relaxations has up to four, with the time of all and the steps of the longest.", "run_times": ["rough r²SCAN relaxations of a search, in our DFT code, 6 runs (169 atoms): 126 to 1,305 s each on 4 vCPUs (AMD EPYC, Intel Xeon).", "rough r²SCAN bands, with their saddles and descents, in our DFT code, 22 runs (169 atoms): 443 to 8,091 s each on 4 vCPUs (AMD EPYC, Intel Xeon).", "r²SCAN saddle search and single point, in our DFT code, 2 runs (169 atoms): 591 to 703 s each on 8 vCPUs (Intel Xeon).", "single points in HSE06, DD-PBE0, HISS, with the search for lower states, in our DFT code, 4 runs (169 atoms): 44 to 54 s each on one H100.", "HSE06 saddle search and single point, in our DFT code, 2 runs (169 atoms): 31 to 33 s each on one H100.", "r²SCAN relaxation and single point, in our DFT code, 2 runs (169 atoms): 350 to 561 s each on 8 vCPUs (Intel Xeon).", "HSE06 relaxation and single point, in our DFT code, 2 runs (169 atoms): 24 s each on one H100.", "the whole cell's rough r²SCAN force constants, by finite differences, in our DFT code, 3 runs (169 atoms): 235 to 264 s each on one H100."]}